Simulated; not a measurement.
{"series": "Thermal ALD from Ti(CH3CH(CH3)O)4 and Al(CH3CH(CH2)CH3)3", "what_changes": "the film or its face", "about": "These values are gathered from the members' own records, and the series may have further members that aren't given here. A pair of members is compared in the methods that have both. The methods disagree on it if two put it in opposite orders, each by more than any stated margin, and it's otherwise too close to tell if one is within that margin. Signs are counted likewise. A percentage is null where the mean size is within the margin. Agreement between methods doesn't show that they're right.", "quantities": [{"quantity": "the lowest temperature at which one dose of the precursor by itself leaves a C atom a nm² in broken ligands, in K", "methods_and_checks": ["Our own mean-field simulations of thermal ALD on one face of the film, every 25 °C from 50 to 650 °C, with rate constants from plane-wave DFT: rev-vdW-DF2's structures and vibrations, and each functional's single points. Doses are 10 Pa of the precursor for 2 s and 100 Pa of each co-reactant for 10 s. optB88-vdW is close kin to rev-vdW-DF2, and RPBE has no dispersion, which can give a molecule a false barrier to landing. The model has only the film's own surface and buries free carbon only where a quantity says so, so it can miss the decomposition that ends a real window. It assumes that by-products never return, so that an uphill cycle can run, that a dose of Si or B limits itself, and that just one layer of a compound film can react in a cycle, and mixes freely. It also assumes that H and a co-reactant's own species don't crowd the precursor's, though in DFT's layers they do. Many windows rest on that, so a note gives rev-vdW-DF2's value with shared crowding where it differs. Each cycle has its own list of steps, whose choice can change a carbon-bearing precursor's growth hundreds of times, and decide whether there is any. A full layer can jam, since a step's products need their whole size in it, which can give a false lack of growth. Growth can be very sensitive to those sizes: making one residue 7% smaller cut one cycle's a hundredfold, and giving fragments that differ only in H their own sizes, in place of one, moved some onsets by over 200 K, in several functionals alike. Growth counts as the film's where it's near its composition, the precursor doesn't go on depositing with its residues, and no one foreign solid stays favoured, with over one atom a nm² of its foreign elements on the face, through all the doses (in unlimited growth, the precursor's) of the last cycle, or of most of the last ones where they swing. One usually is after some dose, so a real film may be impure. Growth doesn't count as self-limited where a longer dose of the precursor, or of a co-reactant with Al or Zn, was found to raise the deposit steeply, to several layers. All four functionals put every checked deposition from a halide, a carbonyl or RuO4 too far uphill, by about half of its enthalpy's mean size, so a lack of growth, or etching, may be false even where they agree. This model missed our pass mark against published processes (70% of each outcome right, and temperatures within 50 K, better than guessing their median and 75% in order). So did an earlier version, whose cases guided its changes. It ran at its own doses, on flat faces, and is fitted to no case, but wasn't built blind to any. Growth counted, self-limited or not, at any temperature that the paper tried, unless one foreign solid stayed favoured. The figures are rev-vdW-DF2's. Its new cases are too few for a pass. Of 6 processes that grew the metal, it grew it in 3, but all of those are just old cases with one more dose. In 6 that grew an oxide or a nitride, it grew no metal, but nothing else either. For 7 precursors, its temperatures of decomposition were a mean 219 K from the published ones (42% of the absolute temperature; +162 K with its sign), or 120 K (23%; +40 K) if their carbon can become graphite, against 85 K for guessing their median. Many of the published ones are only upper bounds, and one is disputed. On the old cases, which are no test of the changes, it grew the metal in 19 of the 24 that did (RPBE in 4, and rev-vdW-DF2 in 2 if every adsorbate crowds every other), and wrongly in 3 of the 11 that didn't. It was off by 78 K (16%; +58 K) in 18 lowest reported temperatures of growth, against 47 K for guessing, and by 267 K (50%; +255 K) in 8 of decomposition, or 126 K (24%; +37 K) with graphite, against 86 K. Temperatures outside 50 to 650 °C count as those ends, and without graphite 9 of the 15 precursors didn't decompose below 650 °C. Most of the processes that grew the metal burn the ligands of Ru, Rh or Ir, and none confirms the model's growth from a chloride, or of a silicide or an aluminide. The model also missed our pass mark on published processes for Co, Cu, Ni, Pt, W and four nitrides, with no silicide or aluminide among them. They were listed beforehand, but the model was then changed after runs on closely related cycles, and a few weren't calculated. In rev-vdW-DF2 it grew the metal in 13 of 15 that did (7 if every adsorbate crowds every other, and 4 in RPBE), though two of those were only a Cu precursor's own decomposition. The count stayed at 13 until more of nitrogen's steps were added, which made it 14, but that came after these results had been seen, so the gain is no test. It grew the metal in just 2 of 12 more that had been set aside as poorer tests. It grew a conducting nitride in 2 of 10 that did, and only from 450 °C. Of 28 that gave an oxide, another nitride or nothing, it wrongly grew the conductor in 11 (4 with that crowding), and nothing in 14. With O₂ or O₃ as the only co-reactant, all 12 processes of Co, Cu, Ni and W really gave oxides, but it gave the metal in 7. It was off by a mean 122 K (23% of the absolute temperature; +89 K with its sign) in 11 lowest reported temperatures of growth, most of all on the nitrides, against 79 K for guessing their median. In 11 temperatures of decomposition, many only bounds and none on Cu or Ni, it was off by 264 K (51%; +264 K), or 135 K (26%; +84 K) with graphite, against 66 K. Those figures count as 650 °C the 2 that didn't grow below that, and the 7 that didn't decompose (1 with graphite)."], "members": [{"member": "Al₃Ti(110)", "note": "None up to 923 K in RPBE. Perhaps lower in rev-vdW-DF2 and optB88-vdW. The precursor's carbon has no sink in the model's main runs, so any that stays shuts the face, and limits the growth by assumption. A lack of deposition by the precursor alone, or a window's upper end, is therefore no sign that it's stable. In the other limit, if its carbon can also become graphite with no barrier, which may be too easy, the precursor alone still stops up to 650 °C in rev-vdW-DF2. Other residues, or fragments that don't reach bare C, can still shut the face, so that is no sign of stability either. Near or below the simulated amounts of O*, DFT's layers rebuild the face or react, so their saturation is unsure, and a real face may go on reacting.", "rev-vdW-DF2": 323.0, "r²SCAN+rVV10": 348.0, "optB88-vdW": 323.0}, {"member": "γ-TiAl(110)", "note": "None up to 923 K in RPBE. With shared crowding, 348 K. The precursor's carbon has no sink in the model's main runs, so any that stays shuts the face, and limits the growth by assumption. A lack of deposition by the precursor alone, or a window's upper end, is therefore no sign that it's stable. In the other limit, if its carbon can also become graphite with no barrier, which may be too easy, the precursor alone still stops up to 650 °C in rev-vdW-DF2. Other residues, or fragments that don't reach bare C, can still shut the face, so that is no sign of stability either. Near or below the simulated amounts of C* and O*, DFT's layers rebuild the face or react, so their saturation is unsure, and a real face may go on reacting.", "rev-vdW-DF2": 498.0, "r²SCAN+rVV10": 573.0, "optB88-vdW": 523.0}], "agreement": {"margin": 25.0, "all methods": {"on_each_member's_sign": {"agree": 2, "disagree": 0}, "on_each_pair's_order": {"agree": 1, "disagree": 0}}, "r²SCAN+rVV10 against rev-vdW-DF2": {"on_each_member's_sign": {"agree": 2, "disagree": 0}, "on_each_pair's_order": {"agree": 1, "disagree": 0}, "mean_difference": 50.0, "mean_absolute_difference_as_percent_of_the_mean_size": 12.2, "mean_absolute_difference_in_changes_between_members_as_percent_of_their_mean_size": 28.6}, "optB88-vdW against rev-vdW-DF2": {"on_each_member's_sign": {"agree": 2, "disagree": 0}, "on_each_pair's_order": {"agree": 1, "disagree": 0}, "mean_difference": 12.5, "mean_absolute_difference_as_percent_of_the_mean_size": 3.0, "mean_absolute_difference_in_changes_between_members_as_percent_of_their_mean_size": 14.3}}}, {"quantity": "the width of the film's window of self-limited growth up to 400 °C, in K (25 for each temperature in it)", "methods_and_checks": ["Our own mean-field simulations of thermal ALD on one face of the film, every 25 °C from 50 to 650 °C, with rate constants from plane-wave DFT: rev-vdW-DF2's structures and vibrations, and each functional's single points. Doses are 10 Pa of the precursor for 2 s and 100 Pa of each co-reactant for 10 s. optB88-vdW is close kin to rev-vdW-DF2, and RPBE has no dispersion, which can give a molecule a false barrier to landing. The model has only the film's own surface and buries free carbon only where a quantity says so, so it can miss the decomposition that ends a real window. It assumes that by-products never return, so that an uphill cycle can run, that a dose of Si or B limits itself, and that just one layer of a compound film can react in a cycle, and mixes freely. It also assumes that H and a co-reactant's own species don't crowd the precursor's, though in DFT's layers they do. Many windows rest on that, so a note gives rev-vdW-DF2's value with shared crowding where it differs. Each cycle has its own list of steps, whose choice can change a carbon-bearing precursor's growth hundreds of times, and decide whether there is any. A full layer can jam, since a step's products need their whole size in it, which can give a false lack of growth. Growth can be very sensitive to those sizes: making one residue 7% smaller cut one cycle's a hundredfold, and giving fragments that differ only in H their own sizes, in place of one, moved some onsets by over 200 K, in several functionals alike. Growth counts as the film's where it's near its composition, the precursor doesn't go on depositing with its residues, and no one foreign solid stays favoured, with over one atom a nm² of its foreign elements on the face, through all the doses (in unlimited growth, the precursor's) of the last cycle, or of most of the last ones where they swing. One usually is after some dose, so a real film may be impure. Growth doesn't count as self-limited where a longer dose of the precursor, or of a co-reactant with Al or Zn, was found to raise the deposit steeply, to several layers. All four functionals put every checked deposition from a halide, a carbonyl or RuO4 too far uphill, by about half of its enthalpy's mean size, so a lack of growth, or etching, may be false even where they agree. This model missed our pass mark against published processes (70% of each outcome right, and temperatures within 50 K, better than guessing their median and 75% in order). So did an earlier version, whose cases guided its changes. It ran at its own doses, on flat faces, and is fitted to no case, but wasn't built blind to any. Growth counted, self-limited or not, at any temperature that the paper tried, unless one foreign solid stayed favoured. The figures are rev-vdW-DF2's. Its new cases are too few for a pass. Of 6 processes that grew the metal, it grew it in 3, but all of those are just old cases with one more dose. In 6 that grew an oxide or a nitride, it grew no metal, but nothing else either. For 7 precursors, its temperatures of decomposition were a mean 219 K from the published ones (42% of the absolute temperature; +162 K with its sign), or 120 K (23%; +40 K) if their carbon can become graphite, against 85 K for guessing their median. Many of the published ones are only upper bounds, and one is disputed. On the old cases, which are no test of the changes, it grew the metal in 19 of the 24 that did (RPBE in 4, and rev-vdW-DF2 in 2 if every adsorbate crowds every other), and wrongly in 3 of the 11 that didn't. It was off by 78 K (16%; +58 K) in 18 lowest reported temperatures of growth, against 47 K for guessing, and by 267 K (50%; +255 K) in 8 of decomposition, or 126 K (24%; +37 K) with graphite, against 86 K. Temperatures outside 50 to 650 °C count as those ends, and without graphite 9 of the 15 precursors didn't decompose below 650 °C. Most of the processes that grew the metal burn the ligands of Ru, Rh or Ir, and none confirms the model's growth from a chloride, or of a silicide or an aluminide. The model also missed our pass mark on published processes for Co, Cu, Ni, Pt, W and four nitrides, with no silicide or aluminide among them. They were listed beforehand, but the model was then changed after runs on closely related cycles, and a few weren't calculated. In rev-vdW-DF2 it grew the metal in 13 of 15 that did (7 if every adsorbate crowds every other, and 4 in RPBE), though two of those were only a Cu precursor's own decomposition. The count stayed at 13 until more of nitrogen's steps were added, which made it 14, but that came after these results had been seen, so the gain is no test. It grew the metal in just 2 of 12 more that had been set aside as poorer tests. It grew a conducting nitride in 2 of 10 that did, and only from 450 °C. Of 28 that gave an oxide, another nitride or nothing, it wrongly grew the conductor in 11 (4 with that crowding), and nothing in 14. With O₂ or O₃ as the only co-reactant, all 12 processes of Co, Cu, Ni and W really gave oxides, but it gave the metal in 7. It was off by a mean 122 K (23% of the absolute temperature; +89 K with its sign) in 11 lowest reported temperatures of growth, most of all on the nitrides, against 79 K for guessing their median. In 11 temperatures of decomposition, many only bounds and none on Cu or Ni, it was off by 264 K (51%; +264 K), or 135 K (26%; +84 K) with graphite, against 66 K. Those figures count as 650 °C the 2 that didn't grow below that, and the 7 that didn't decompose (1 with graphite)."], "members": [{"member": "Al₃Ti(110)", "note": "The precursor's carbon has no sink in the model's main runs, so any that stays shuts the face, and limits the growth by assumption. A lack of deposition by the precursor alone, or a window's upper end, is therefore no sign that it's stable. In the other limit, if its carbon can also become graphite with no barrier, which may be too easy, the precursor alone still stops up to 650 °C in rev-vdW-DF2. Other residues, or fragments that don't reach bare C, can still shut the face, so that is no sign of stability either. Near or below the simulated amounts of O*, DFT's layers rebuild the face or react, so their saturation is unsure, and a real face may go on reacting.", "rev-vdW-DF2": 0.0, "r²SCAN+rVV10": 0.0, "optB88-vdW": 0.0, "RPBE": 0.0}, {"member": "γ-TiAl(110)", "note": "The precursor's carbon has no sink in the model's main runs, so any that stays shuts the face, and limits the growth by assumption. A lack of deposition by the precursor alone, or a window's upper end, is therefore no sign that it's stable. In the other limit, if its carbon can also become graphite with no barrier, which may be too easy, the precursor alone still stops up to 650 °C in rev-vdW-DF2. Other residues, or fragments that don't reach bare C, can still shut the face, so that is no sign of stability either. Near or below the simulated amounts of C* and O*, DFT's layers rebuild the face or react, so their saturation is unsure, and a real face may go on reacting.", "rev-vdW-DF2": 0.0, "r²SCAN+rVV10": 0.0, "optB88-vdW": 0.0, "RPBE": 0.0}], "agreement": {"margin": 25.0, "all methods but RPBE": {"on_each_member's_sign": {"agree": 0, "disagree": 0, "too_close_to_tell": 2}, "on_each_pair's_order": {"agree": 0, "disagree": 0, "too_close_to_tell": 1}}, "all methods": {"on_each_member's_sign": {"agree": 0, "disagree": 0, "too_close_to_tell": 2}, "on_each_pair's_order": {"agree": 0, "disagree": 0, "too_close_to_tell": 1}}, "r²SCAN+rVV10 against rev-vdW-DF2": {"on_each_member's_sign": {"agree": 0, "disagree": 0, "too_close_to_tell": 2}, "on_each_pair's_order": {"agree": 0, "disagree": 0, "too_close_to_tell": 1}, "mean_difference": 0.0, "mean_absolute_difference_as_percent_of_the_mean_size": null, "mean_absolute_difference_in_changes_between_members_as_percent_of_their_mean_size": null}, "optB88-vdW against rev-vdW-DF2": {"on_each_member's_sign": {"agree": 0, "disagree": 0, "too_close_to_tell": 2}, "on_each_pair's_order": {"agree": 0, "disagree": 0, "too_close_to_tell": 1}, "mean_difference": 0.0, "mean_absolute_difference_as_percent_of_the_mean_size": null, "mean_absolute_difference_in_changes_between_members_as_percent_of_their_mean_size": null}, "RPBE against rev-vdW-DF2": {"on_each_member's_sign": {"agree": 0, "disagree": 0, "too_close_to_tell": 2}, "on_each_pair's_order": {"agree": 0, "disagree": 0, "too_close_to_tell": 1}, "mean_difference": 0.0, "mean_absolute_difference_as_percent_of_the_mean_size": null, "mean_absolute_difference_in_changes_between_members_as_percent_of_their_mean_size": null}}}]}